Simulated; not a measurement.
{"property": "structure and energy of a dislocation's core", "host": "Ge", "host_structure": "diamond-cubic", "dislocation": "perfect 60° dislocation", "burgers_vector": "1/2⟨110⟩, 4.02 Å long", "line": "⟨110⟩", "glide_plane": "{111}", "form": "shuffle set, reconstructed, split or spread over 6 Å", "series": "The perfect 60° dislocation by host and by form, and the dislocations of Ge.", "cell": "A periodic cell of 288 atoms, 8.0 Å long along the line, has two straight dislocations of opposite sign. Each lies 18 Å from the nearest other, and the cell was strained to cancel its mean stress, except along the line. They were begun undissociated, and the cell is too small for widely split partials.", "method": "Plane-wave PAW DFT, at 0 K, with no vibrations or spin–orbit coupling. Every run has a cutoff of 330 eV (the middle of its fade, and below the program's default for many elements), with the DFT code's larger frozen core for Ge, and Gaussian smearing of 0.01 eV. r²SCAN relaxed the structures, at its own lattice. The values in HSE06 and a dielectric-dependent r²SCAN hybrid (5.6% exact exchange, which is 1/ε∞ in r²SCAN) are single points on those. Each supercell's energy follows the DFT code's search for lower electronic states, magnetic ones included. Forces are under 0.005 eV/Å on a 1×1×2 k-mesh that is shifted by a quarter step. The final energies and bands are on Γ-centred meshes, of 1×1×6 in r²SCAN, and 1×1×4 in HSE06 and the dielectric-dependent r²SCAN hybrid.", "search": "Classical potentials, fitted to other crystals of this sort or to this one, relaxed 9527 starts from elasticity, some after heating. DFT relaxed 4 of their low or well-known forms. The learned potential PET-MAD then relaxed 320 random leaps from the lowest, and DFT relaxed 1 of its other forms. Only neutral cells of this period were tried.", "definition": "Energies are for each Å of one dislocation, as the mean of the two. The excess is over the same atoms in the perfect crystal, and depends on this cell. The core's energy is that less the array's anisotropic elastic energy, such that a lone dipole of width d along x has 2 E_core + 2 K ln(d/b). So it depends on the choice of b as the core's radius. The excess volume is the cell's over the crystal's for the same atoms, at the crystal's length along the line. Forms are compared by the core's energy, with r²SCAN's elastic energies in every method.", "known_errors": "This kind of calculation missed its check against measurements. Only 4 of 11 HSE06 level depths were within a factor of 1.5 (median error 61%), and those of partials in CdTe, ZnSe and GaN, which charge each other in these cells, were 680–850% too deep. r²SCAN matched 9 of 11 imaged forms, no better than guessing, missing AlN's edge and GaN's mixed core. Two spacings in CdTe were 1% and 11% too wide. Energies and bond lengths are unchecked. For the lowest forms of 12 partials and Lomer dislocations, a cell with 1.8 times the atoms changed the core's energy by 0.005 eV/Å (2%) on average, and the array's HSE06 gap by 0.05 eV (5%). Split and metallic cores can change several times as much. In 19 random cases, twice as many leaps from another seed found a lower form twice, by up to 0.015 eV/Å (4%), and once missed the first search's, by 0.07 eV/Å (12%). In 58 tests of r²SCAN, PBEsol and RPBE on small cells, these settings gave forces within 0.5% of those at 600 eV with the default cores.", "doubts": ["Some of these results are doubtful; see the notes after them."], "excess_energy_eV_per_ang": {"r²SCAN": 0.968, "HSE06": 1.002, "dielectric-dependent r²SCAN hybrid": 1.006}, "in_r²SCAN": {"prefactor_K_eV_per_ang": 0.515, "excess_volume_ang3_per_ang": 1.0, "crystal": {"lattice_ang": {"a": 5.678}, "stiffness_GPa": {"C11": 126, "C12": 44, "C44": 67}}}, "forms": {"energy_over_r²SCAN's_lowest_form_eV_per_ang": {"glide set, with a 5/7 ring and its core atoms paired along the line (rings as seen along the line)": {"r²SCAN": 0.0, "HSE06": 0.0, "dielectric-dependent r²SCAN hybrid": 0.0}, "glide set, with a 5/7 ring and a single period (rings as seen along the line)": {"r²SCAN": 0.085, "HSE06": 0.107, "dielectric-dependent r²SCAN hybrid": 0.093}, "another bonding, which relaxed from the start 'shuffle set, reconstructed', split or spread over 7 Å": {"r²SCAN": 0.095, "HSE06": 0.116, "dielectric-dependent r²SCAN hybrid": 0.102}}, "caution": "Some of these results are doubtful; see the notes after them.", "starts_that_gave_no_form_of_their_own": {"shuffle set, with a fivefold column": "It became like the form: shuffle set, reconstructed, split or spread over 6 Å."}, "notes_on_the_results": {"caution": ["The forms' two cores ended from 18 to 22 Å apart along x. The elastic term makes up for that only roughly: one 60° core of Si differed by 0.06 eV/Å (18%) between 17 and 21 Å."]}}, "Kohn_Sham_levels": {"about": "In eV above the perfect crystal's valence edge, as the potential at the atoms farthest from the cores places it, and at the mesh's k-points. Each lowest_empty_level includes any fall that r²SCAN finds on a mesh with 3×3 points across the line, which catches valleys away from Γ. They include the shifts from the array's strain. Where has_gap is false, bands overlap or are partly filled. bands has up to four filled and four empty ones that reach into the gap (in a magnetic cell each is one spin's), each as its lowest and highest level, its filling, and at its end nearest mid-gap its shares within 2.3 bonds of each core (where an even spread gives 0.11).", "r²SCAN": {"crystal's_gap": 0.34, "highest_filled_level": 0.04, "lowest_empty_level": 0.07, "has_gap": true}, "HSE06": {"crystal's_gap": 0.77, "highest_filled_level": 0.15, "lowest_empty_level": 0.23, "has_gap": true, "bands": [[-0.16, 0.14, 1.0, 0.37, 0.37], [0.06, 0.15, 1.0, 0.14, 0.14], [0.25, 0.46, 0.0, 0.29, 0.28], [0.31, 0.66, 0.0, 0.33, 0.33], [0.63, 1.0, 0.0, 0.29, 0.29], [0.67, 1.0, 0.0, 0.08, 0.08]]}, "dielectric-dependent r²SCAN hybrid": {"crystal's_gap": 0.59, "highest_filled_level": 0.12, "lowest_empty_level": 0.17, "has_gap": true}}, "structure_in_r²SCAN": {"about": "z is along the line, and y normal to {111}. The atoms nearest to a core are given as element, x, y and z in Å from its middle, and Löwdin charge in e (less the cell's mean). Atoms count as bonded within 1.2 times the crystal's bond.", "cell_ang": [[18.59, -19.66, -1.26], [23.26, 19.66, 0.58], [0.0, 0.0, 8.03]], "one of the two cores": {"period_ang": 4.02, "in_8.03_ang_of_line": {"rings_of_3_4_5_or_7_atoms": {"5": 10, "7": 4}, "atoms_without_their_four_usual_neighbours": {"Ge bonded to 5 Ge": 2}}, "shortest_and_longest_bonds_ang": {"Ge–Ge": [2.38, 2.82]}, "least_and_greatest_bond_angle_deg": [82, 159], "least_and_greatest_Voronoi_volume_percent_over_the_crystal's": [-6.5, 11.9], "atoms": ["Ge -0.71 0.53 6.48 -0.01", "Ge -0.71 0.53 2.46 -0.01", "Ge -0.32 -1.04 4.55 -0.01", "Ge -0.32 -1.04 0.54 -0.01", "Ge 1.61 1.39 3.13 0.02", "Ge 1.61 1.39 7.15 0.02", "Ge 2.00 -1.78 4.91 -0.01", "Ge 2.00 -1.78 0.90 -0.01", "Ge 2.69 0.53 5.13 -0.01", "Ge 2.69 0.53 1.11 -0.01", "Ge -3.22 0.21 6.52 0.02", "Ge -3.22 0.21 2.51 0.02", "Ge -1.26 3.20 1.73 -0.05", "Ge -1.26 3.20 5.74 -0.05", "Ge -1.95 -2.89 4.59 -0.02", "Ge -1.95 -2.89 0.58 -0.02", "Ge -3.21 -2.25 2.56 0.00", "Ge -3.21 -2.25 6.58 0.00", "Ge 2.86 -2.88 6.92 0.01", "Ge 2.86 -2.88 2.91 0.01", "Ge 1.97 3.75 7.44 -0.02", "Ge 1.97 3.75 3.42 -0.02", "Ge -4.41 1.02 0.45 0.00", "Ge -4.41 1.02 4.46 0.00", "Ge 0.82 4.45 1.46 -0.01", "Ge 0.82 4.45 5.47 -0.01"]}}, "notes_on_the_results": {"doubts": ["In r²SCAN this cell has little or no gap, so its energy and structure may depend on the few k-points along the line, and a hybrid's gap or moments there can be false.", "A core is split or spread over 6 Å, so its parts lie nearer to the other dislocation than its middle does, and its energy depends on this cell more than a compact one's.", "The DFT code warned of gap_may_close in HSE06 and the dielectric-dependent r²SCAN hybrid."]}, "run_times": ["r²SCAN relaxations of a clean dipole's atoms and cell, in the DFT code, 2 runs (288 atoms): 425 to 589 s each on 16 vCPUs (AMD EPYC).", "r²SCAN band edges of a clean dipole, in the DFT code, 2 runs (288 atoms): 31 to 46 s each on 16 vCPUs (AMD EPYC).", "r²SCAN band edges of a clean dipole, in the DFT code (288 atoms): 21 s on one H100.", "r²SCAN single point of a clean dipole, with a search for lower electronic states, in the DFT code (288 atoms): 269 s on 16 vCPUs (AMD EPYC).", "HSE06 single point of a clean dipole, with a search for lower electronic states, in the DFT code (288 atoms): 75 s on one H200.", "dielectric-dependent r²SCAN hybrid single point of a clean dipole, with a search for lower electronic states, in the DFT code (288 atoms): 111 s on one H200.", "a search for other forms of the cores, with the learned potential PET-MAD, 2 runs (288 atoms): 481 to 486 s each on 16 vCPUs (AMD EPYC, Intel Xeon).", "r²SCAN single point of the perfect supercell, with a search for lower electronic states, in the DFT code (288 atoms): 203 s on 16 vCPUs (AMD EPYC).", "HSE06 single point of the perfect supercell, with a search for lower electronic states, in the DFT code (288 atoms): 20 s on one H100.", "dielectric-dependent r²SCAN hybrid single point of the perfect supercell, with a search for lower electronic states, in the DFT code (288 atoms): 26 s on one H100."]}